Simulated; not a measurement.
{"formula": "Li2(OH)At", "space_group": "Pnma", "property": "band gap", "method": {"name": "HSE06, without phonons or spin–orbit coupling, but for the values that name the coupling", "program": "dft", "known_error": "We have no test against measurement on compounds of Po or At, and in our tests on 56 of Tl, Pb or Bi, HSE06 without spin–orbit coupling missed the measured gap by 0.5 eV on average, and was usually too wide."}, "notes": ["The change that spin–orbit coupling makes to the gap is from HSE06 made self-consistent with it.", "In our tests on 16 gaps under 4 eV, HSE06 with the coupling was 0.2 eV narrower than measured on average, and it can be 1 eV narrower in an ionic crystal.", "Coordinates of k are in the reciprocal axes of the conventional cell.", "The remaining notes are on the crystal's structure and ground state.", "Nearly all the compounds of At from which the hull is built are copies of like elements' compounds, so a missing competing phase is likelier than usual.", "Spin–orbit coupling, left out unless a result names it, is strong in At. In our r²SCAN tests it raised four astatides' formation energies by 0.2 eV per At atom, lowered KAtF₄'s by as much, and narrowed the astatides' gaps by up to 0.9 eV."], "structure": {"cell": {"a": 10.522, "b": 5.583, "c": 6.885}, "sites": [["Li", "8d", 0.1077, 0.0008, 0.0586], ["O", "4c", 0.4809, 0.25, 0.4223], ["H", "4c", 0.4511, 0.25, 0.2892], ["At", "4c", 0.3315, 0.25, 0.92]], "relaxed_in": "r²SCAN", "starting_structure": "a guess, made by putting other elements into another crystal's structure, with its cell estimated from like compounds, by learned potentials and a fit to DFT's volumes"}, "values": {"band_gap_eV": 4.33, "gap_type": "direct", "valence_top_at": "Γ", "conduction_bottom_at": "Γ", "least_direct_gap_eV": 4.33, "band_gap_with_spin_orbit_eV": 3.49, "least_direct_gap_with_spin_orbit_eV": 3.49}, "ground_state": {"method": "r²SCAN", "program": "dft", "energy_above_hull_meV_per_atom": 0, "band_gap_eV": 3.95, "band_gap_with_spin_orbit_eV": 3.18, "magnetic_order": "none"}, "notes_on_the_results": {"notes": ["The valence bands are as high at the zone-boundary point k = (0, 0.5, 0.5), to within 0.01 eV."]}, "run_times": {"this_property": ["HSE06 single point with band energies, 2 runs (20 atoms): 10 s (12 k-points, bands at 1 k-point) and 15 s (18 k-points, bands at 6 k-points) on 16 vCPUs (AMD EPYC).", "HSE06+SOC single point with band energies (20 atoms, 12 k-points, bands at 1 k-point): 99 s on 32 vCPUs (AMD EPYC).", "Together these used 59 vCPU-minutes."]}}